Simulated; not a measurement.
{"property": "local vibrational modes of a defect", "host": "α-quartz SiO₂", "formula": "SiO2", "defect": "Zr on a site of Si paired with an interstitial O", "symbol": "Zr_Si–O_i", "charge": "0", "space_group_of_the_host": "P3_221", "series": ["Local modes of an interstitial O paired with another defect, in α-quartz SiO₂", "Local modes of Zr_Si–O_i in α-quartz SiO₂, by charge", "Local modes of Zr_Si–O_i(0) across hosts"], "method": "Every value is calculated by DFT, and not measured, in the plane-wave PAW program VASP 6.6.1, and is in the meta-GGA r²SCAN unless it's under another method's name. The cell has 72 sites, on the lattice of r²SCAN in our DFT code, with one mean-value k-point, a cutoff of 500 eV and the PAW files O_GW_new, Si and Zr_sv_GW. Each run began with a rough one in PBEsol. The form and spin that it starts from were the lowest at this charge in HSE06, in a search of many sites, shapes and spins in our DFT code, on an earlier build, in which this charge is stable for some Fermi levels. That leaves out states whose carrier spreads into the host's bands. Such a search misses a lower form in about 4% of cases. r²SCAN relaxed that start, and moved the light atom (O#1) by ±0.02 Å along three axes. The other force constants began as the perfect supercell's in r²SCAN, with guessed springs for new bonds. Those that a local mode needs were then calculated, by further moves along it, until at least 95% of it lay along calculated moves. That analysis is by our own code. To compare methods, the screened hybrid HSE06 and the GGAs PBEsol and RPBE were each set to relax the defect in that cell, and to move one light atom there along its stiffest axis. As a check, r²SCAN did the same in a larger cell, of 144 sites. All keep that one lattice. Each method's own would change its values. There is no dispersion term, spin–orbit coupling, temperature or zero-point expansion of the lattice.", "lab_check": "For modes of heavier atoms, r²SCAN passed a check against 45 measured lines in semiconductors, with none in an oxide. It found no mode for one. Its harmonic values of the rest were 2.0% off on average and 9% at worst, and its changes between defects in one host were 8% off, with the right sign in 269 of the 270 that were over 3%. HSE06 was about 2% off, and PBEsol and RPBE 3 to 4% too low. Over both H and heavier atoms, 45 isotope shifts were 4.6% off. Most of the measured lines were read in abstracts, reviews and tables, and no mode in a gap of the host's bands was among them.", "known_error": "In 95 defects in oxides, nitrides and other crystals with wide gaps, a cell of about twice this size changed local modes by 0.5% on average and 2.6% at most, but for one that relaxed otherwise. A 2×2×2 k-mesh changed those of about 120 defects by 0.2% on average and 3% at most. Harder PAW files at 950 eV changed 115 defects' modes by 0.5% on average and 7% at most. Moving every atom changed three defects' by at most 0.2%. A mode near a band's edge can count as local in one cell and not in another, and one can be missed if it's weakly localised, above all in a gap, or if it lies mostly on a displaced neighbour. Under 1,000 cm⁻¹ HSE06's values, which come from its forces, are now and then rough. ", "definitions": "A local mode here lies outside the perfect crystal's phonon bands (over 1% above their top, or in a gap and 2.5% clear of them), and has at least 30% of its kinetic energy on the light atoms and their neighbours. The defect's other atoms may have modes of their own, which are given apart, and only where they were calculated and lie over 2% above the bands. The point group is that of the atoms within about 3 Å of the defect, to 0.05 Å. Modes that it makes degenerate are given as one, at their mean, since the cell's shape and its k-points can split them, and can lower the point group too. Wavenumbers are harmonic unless they're called anharmonic, and are for each element's commonest isotope. Whether a mode shows in infrared absorption or Raman scattering isn't calculated. A light atom's force constants and own wavenumbers are with every other atom held, along its three principal axes, and aren't lines of a spectrum. Its quartiles are those of the wavenumbers among which its kinetic energy along that axis is shared once all atoms move. Inside the host's bands these are rough, since they rest mostly on the perfect crystal's force constants, and are no sharp lines. A small v is a vacancy.", "notes": ["PBEsol has no values, as by our test it relaxed to another structure, or put the unpaired electrons elsewhere.", "RPBE has no values, as by our test it relaxed to another structure, or put the unpaired electrons elsewhere."], "structure_in_r²SCAN": {"shape": "One O lies between the sites, with 1 O at 1.51 Å and 1 Zr at 2.04 Å. One Zr lies on a 4-fold site of Si, with 5 O at 1.93 to 2.16 Å. Those two atoms are 2.04 Å apart.", "point_group": "C1", "atoms_Å": {"O#1": "0.000 0.000 0.000", "O#2": "-0.767 0.699 -1.101", "Zr#3": "0.672 1.923 -0.059"}, "largest_force_left_eV/Å": 0.009}, "electrons_in_r²SCAN": {"net_spin_μB": 0, "least_gap_within_one_spin_at_the_k_point_eV": 4.89, "energies_of_other_net_spins_above_it_unrelaxed_eV": {"2 μB": 3.54}}, "top_of_the_host's_phonon_bands_in_r²SCAN": "1226 cm⁻¹, from the force constants of a perfect cell of 144 sites. Those lack the long-range field of the longest longitudinal optical waves, which may lie higher, or in a gap. Without that field a gap among the optical bands can also close, and a mode in it then isn't listed.", "local_modes": "In r²SCAN none was found about O#1, whose motion is shared among the host's own modes, or only weakly localised.", "light_atoms_in_r²SCAN": [{"atom": "O#1", "neighbours_Å": {"O#2": 1.513, "Zr#3": 2.038}, "angle_between_them_°": 73, "principal_axes": [{"axis": "0.34 -0.61 0.72", "force_constant_eV/Å²": 25.0, "own_wavenumber_cm⁻¹": 652, "quartiles_cm⁻¹": [240, 600, 870]}, {"axis": "0.58 0.74 0.35", "force_constant_eV/Å²": 16.0, "own_wavenumber_cm⁻¹": 522, "quartiles_cm⁻¹": [440, 560, 600]}, {"axis": "0.74 -0.30 -0.60", "force_constant_eV/Å²": 1.48, "own_wavenumber_cm⁻¹": 158, "quartiles_cm⁻¹": [80, 110, 150]}]}], "own_wavenumber_of_O#1_along_its_stiffest_axis": {"by_method_cm⁻¹": {"r²SCAN": 652, "HSE06": 692, "r²SCAN in the larger cell": 654}, "methods'_range_as_%_of_their_mean": 5.9}, "bonds_by_method_Å": {"O#1–O#2": {"r²SCAN": 1.513, "HSE06": 1.48, "r²SCAN in the larger cell": 1.513}}, "host_crystal": {"primitive_cell_Å": ["4.9192 0.0000 0.0000", "-2.4596 4.2602 0.0000", "0.0000 0.0000 5.4160"], "supercell_matrices": {"72 sites": [[-1, -2, -1], [1, 2, -1], [2, 0, -1]]}}, "run_times": ["r²SCAN relaxation, force constants and local modes, in VASP, in the small cell (73 atoms): 2,291 s on 16 vCPUs (AMD EPYC).", "HSE06 relaxation and displacements, in VASP, in the small cell (73 atoms): 2,892 s on 16 vCPUs (AMD EPYC).", "PBEsol relaxation and displacements, in VASP, in the small cell (73 atoms): 443 s on 16 vCPUs (Intel Xeon).", "RPBE relaxation and displacements, in VASP, in the small cell (73 atoms): 561 s on 16 vCPUs (AMD EPYC).", "r²SCAN relaxation and displacements, in VASP, in the main cell (145 atoms): 4,723 s on 16 vCPUs (AMD EPYC).", "r²SCAN single point at another spin, in VASP, in the small cell (73 atoms): 126 s on 16 vCPUs (AMD EPYC)."]}